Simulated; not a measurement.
{"property": "how strain changes a point defect's energies", "host": "wurtzite GaN", "formula": "GaN", "defect": "S on a site of N paired with Zn on a site of Ga", "symbol": "S_N–Zn_Ga", "method": "Plane-wave PAW DFT, in a supercell of 156 sites with one k-point away from Γ, Gaussian smearing of 0.01 eV and no symmetry, at 0 K and without vibrations, dispersion or spin–orbit coupling. Each charge starts from its own lowest site, structure and spin, which a search of many sites, rebonded shapes and random moves had found in r²SCAN and HSE06, without strain and with an older build. HSE06 relaxed the atoms to 0.005 eV/Å without strain, and to 0.01 at each strain of the series. DD-r²SCAN and r²SCAN each moved the atoms again, without strain. Each method has its own lattice and elastic constants, and its cutoff's middle is 510 eV in HSE06, 570 eV in DD-r²SCAN and 570 eV in r²SCAN. DD-r²SCAN is a dielectric-dependent global hybrid on r²SCAN, whose 18.4% of exact exchange is the inverse of r²SCAN's optical permittivity. G₀W₀ gives only the slope of the host's gap, on r²SCAN's orbitals and lattice and among 6×6×2 k-points, and warned that its gap or screening isn't converged. Each relaxed cell was searched for lower electronic states. A strained one starts from the unstrained structure and magnetic order, so another form may come lower under strain. Dipoles come from the stress less the perfect supercell's, averaged over the defect's own symmetry.", "known_error": "Against measurements, and as a share of their mean size, HSE06 missed the volumes of 12 dopants in Si, Ge, GaAs and diamond by 20% on average, the pressure shifts of 16 levels in Si, Ge, GaAs and InP by 19%, and the traceless dipoles of 6 defects in Si and diamond by 26%, with every clear sign right. Most of those levels' shifts are largely the band's own. No other host was checked, and so no oxide or nitride.", "definitions": "Strain and stress are positive in tension. The conventional cell's a lies along x and its b in the plane of x and y, and tensors are listed as xx, yy, zz, yz, xz and xy. The elastic dipole is minus the formation energy's slope in the strain, with the atoms' chemical potentials fixed. The relaxation volume is that energy's slope in the pressure, where 1 Å³ is 6.24 meV/GPa. It's the crystal's change of volume at a fixed number of sites. An atom's listed neighbours are only its nearest, and may leave out bonds that are over about a tenth longer. Under biaxial strain the crystal is a film on the named plane with a free face, and under uniaxial stress a bar along the named direction with free sides, both by linear elasticity. Slopes are for the printed orientation under each equivalent plane or direction. The series takes at each sign the one that lowers the energy most, as if the defect could turn. The values hold only for the printed form and its copies under the host's symmetry. Any form on an unlike site or along an unlike bond (basal instead of along c, or the reverse) wasn't strained, though it can lie close in energy and have slopes of the other sign.", "notes": [], "host_crystal": {"space_group": "P6_3mc", "a_b_c_Å": {"HSE06": [3.185, 3.185, 5.178], "DD-r²SCAN": [3.171, 3.171, 5.157], "r²SCAN": [3.184, 3.184, 5.184]}, "volume_per_atom_Å3": {"HSE06": 11.37, "DD-r²SCAN": 11.23, "r²SCAN": 11.38}, "bulk_modulus_GPa": {"HSE06": 199, "DD-r²SCAN": 209, "r²SCAN": 196}, "elastic_constants_in_HSE06_GPa": {"C11": 368, "C12": 134, "C13": 96, "C33": 402, "C44": 101, "C66": 117}, "band_gap_eV": {"HSE06": 3.22, "DD-r²SCAN": 3.81, "r²SCAN": 2.37}, "gap_under_pressure_meV_per_GPa": {"HSE06": 38.6, "DD-r²SCAN": 37.6, "r²SCAN": 35.7, "G₀W₀": 46.2}}, "states": [{"charge": 0, "net_spin_μB": 0, "structure_in_HSE06": {"point_group_within_0.1_Å": "m", "in_words": "One S has 3 Ga at 2.23 to 2.25 Å and 1 Zn at 2.28 Å, and lies on a site of N, which in the perfect crystal has 4 neighbours at a mean 1.95 Å. One Zn has 3 N at 1.98 Å and 1 S at 2.28 Å, and lies 0.35 Å from a site of Ga, which in the perfect crystal has 4 neighbours at a mean 1.95 Å. The host's other largest moves are Ga by 0.31 Å.", "nearest_atoms_Å": ["Zn 0.93 0.53 0.39", "S -0.93 -0.53 -0.38", "N 2.35 -0.59 -0.40", "N 0.66 0.38 2.34", "N 0.67 2.33 -0.40", "Ga -0.95 -2.64 0.35", "Ga -2.76 0.50 0.35", "Ga -0.94 -0.54 -2.63"]}, "Bader_charges_and_volumes_in_HSE06": "S -1.06 e and 20.6 Å³; Zn +1.08 e and 10.2 Å³; the perfect host's Ga +1.69 e and 9.1 Å³; the perfect host's N -1.69 e and 13.7 Å³", "elastic_dipole_eV": {"HSE06": [16.0, 16.3, 17.1, -0.2, -0.4, -0.3], "DD-r²SCAN": [16.5, 16.9, 17.7, -0.2, -0.4, -0.3], "r²SCAN": [15.5, 15.8, 16.7, -0.2, -0.3, -0.3]}, "relaxation_volume_Å3": {"HSE06": 13.3, "DD-r²SCAN": 13.1, "r²SCAN": 13.1}, "slopes_of_the_formation_energy": {"meV_per_%_of_biaxial_strain": {"(0 0 1)": {"HSE06": -241, "DD-r²SCAN": -248, "r²SCAN": -234}}, "meV_per_%_of_strain_under_uniaxial_stress": {"[1 0 0], [1 1 0]": {"HSE06": -79, "DD-r²SCAN": -81, "r²SCAN": -77}, "[0 1 0]": {"HSE06": -87, "DD-r²SCAN": -89, "r²SCAN": -84}}}}], "agreement_of_the_methods": "Each of the defect's volumes and slopes has 3 methods. Of the 4 that aren't close to zero, they agree on every sign, and their range is a median 5% of the largest size.", "series_in_HSE06": {"hydrostatic_pressure": {"volume_change_%": [-1.5, 0.0, 1.5], "pressure_GPa": [3.09, 0.0, -2.88], "band_gap_eV": [3.341, 3.225, 3.11], "charge_0": {"change_in_formation_energy_meV": [250, 0, -244], "mean_distance_from_S_to_its_3_nearest_Ga_Å": [2.226, 2.236, 2.246], "mean_distance_from_Zn_to_its_3_nearest_N_Å": [1.966, 1.977, 1.988]}}, "biaxial_strain_on_(0 0 1)": {"strain_%": [-2.0, -1.0, 0.0, 1.0, 2.0], "stress_GPa": [-9.77, -4.71, 0.0, 4.37, 8.4], "volume_change_per_unit_strain": 1.52, "band_gap_eV": [3.321, 3.282, 3.225, 3.094, 2.944], "charge_0": {"change_in_formation_energy_meV": [484, 242, 0, -240, -477], "mean_distance_from_S_to_its_3_nearest_Ga_Å": [2.217, 2.226, 2.236, 2.246, 2.256], "mean_distance_from_Zn_to_its_3_nearest_N_Å": [1.958, 1.968, 1.977, 1.987, 1.997]}}, "uniaxial_stress_along_[1 0 0]_unless_another_is_named": {"strain_%": [-1.0, 0.0, 1.0], "stress_GPa": [-3.15, 0.0, 3.02], "volume_change_per_unit_strain": 0.52, "band_gap_eV": [3.206, 3.225, 3.166], "charge_0": {"direction": ["[1 0 0]", null, "[0 1 0]"], "change_in_formation_energy_meV": [78, 0, -88], "mean_distance_from_S_to_its_3_nearest_Ga_Å": [2.233, 2.236, 2.24], "mean_distance_from_Zn_to_its_3_nearest_N_Å": [1.975, 1.977, 1.982]}}}, "run_times": ["HSE06 relaxation and search for lower states of the perfect supercell, in the DFT code (156 atoms): 30 s on one H200.", "HSE06 relaxation and search for lower states, in the DFT code (156 atoms): 47 s on one H100.", "HSE06 relaxations and searches for lower states under strain of the perfect supercell, in the DFT code, 4 runs (156 atoms): 46 to 88 s each on one H200.", "HSE06 relaxations and searches for lower states under strain, in the DFT code (156 atoms): 202 s on one H100.", "DD-r²SCAN relaxation and search for lower states of the perfect supercell, in the DFT code (156 atoms): 40 s on one H200.", "DD-r²SCAN relaxation and search for lower states, in the DFT code (156 atoms): 43 s on one H100.", "r²SCAN relaxation and search for lower states of the perfect supercell, in the DFT code (156 atoms): 181 s on 8 vCPUs (AMD EPYC).", "r²SCAN relaxation and search for lower states, in the DFT code (156 atoms): 162 s on 8 vCPUs (AMD EPYC 9755)."]}